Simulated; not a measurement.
{"series": "Thermal ALD on NiSi(111) from Ni(Me-amd)2", "what_changes": "the co-reactant", "about": "These values are gathered from the members' own records, and the series may have further members that aren't given here. A pair of members is compared in the methods that have both. The methods disagree on it if two put it in opposite orders, each by more than any stated margin, and it's otherwise too close to tell if one is within that margin. Signs are counted likewise. A percentage is null where the mean size is within the margin. Agreement between methods doesn't show that they're right.", "quantities": [{"quantity": "the width of the film's window of self-limited growth up to 400 °C, in K (25 for each temperature in it)", "methods_and_checks": ["Our own mean-field simulations of thermal ALD on one face of the film, every 25 °C from 50 to 650 °C, with rate constants from plane-wave DFT: rev-vdW-DF2's structures and vibrations, and each functional's single points. Doses are 10 Pa of the precursor for 2 s and 100 Pa of each co-reactant for 10 s. optB88-vdW is close kin to rev-vdW-DF2, and RPBE has no dispersion, which can give a molecule a false barrier to landing. The model has only the film's own surface and buries free carbon only where a quantity says so, so it can miss the decomposition that ends a real window. It assumes that by-products never return, so that an uphill cycle can run, that a dose of Si or B limits itself, and that just one layer of a compound film can react in a cycle, and mixes freely. It also assumes that H and a co-reactant's own species don't crowd the precursor's, though in DFT's layers they do. Many windows rest on that, so a note gives rev-vdW-DF2's value with shared crowding where it differs. Each cycle has its own list of steps, whose choice can change a carbon-bearing precursor's growth hundreds of times, and decide whether there is any. A full layer can jam, since a step's products need their whole size in it, which can give a false lack of growth. Growth can be very sensitive to those sizes: making one residue 7% smaller cut one cycle's a hundredfold, and giving fragments that differ only in H their own sizes, in place of one, moved some onsets by over 200 K, in several functionals alike. Growth counts as the film's where it's near its composition, the precursor doesn't go on depositing with its residues, and no one foreign solid stays favoured, with over one atom a nm² of its foreign elements on the face, through all the doses (in unlimited growth, the precursor's) of the last cycle, or of most of the last ones where they swing. One usually is after some dose, so a real film may be impure. Growth doesn't count as self-limited where a longer dose of the precursor, or of a co-reactant with Al or Zn, was found to raise the deposit steeply, to several layers. All four functionals put every checked deposition from a halide, a carbonyl or RuO4 too far uphill, by about half of its enthalpy's mean size, so a lack of growth, or etching, may be false even where they agree. This model missed our pass mark against published processes (70% of each outcome right, and temperatures within 50 K, better than guessing their median and 75% in order). So did an earlier version, whose cases guided its changes. It ran at its own doses, on flat faces, and is fitted to no case, but wasn't built blind to any. Growth counted, self-limited or not, at any temperature that the paper tried, unless one foreign solid stayed favoured. The figures are rev-vdW-DF2's. Its new cases are too few for a pass. Of 6 processes that grew the metal, it grew it in 3, but all of those are just old cases with one more dose. In 6 that grew an oxide or a nitride, it grew no metal, but nothing else either. For 7 precursors, its temperatures of decomposition were a mean 219 K from the published ones (42% of the absolute temperature; +162 K with its sign), or 120 K (23%; +40 K) if their carbon can become graphite, against 85 K for guessing their median. Many of the published ones are only upper bounds, and one is disputed. On the old cases, which are no test of the changes, it grew the metal in 19 of the 24 that did (RPBE in 4, and rev-vdW-DF2 in 2 if every adsorbate crowds every other), and wrongly in 3 of the 11 that didn't. It was off by 78 K (16%; +58 K) in 18 lowest reported temperatures of growth, against 47 K for guessing, and by 267 K (50%; +255 K) in 8 of decomposition, or 126 K (24%; +37 K) with graphite, against 86 K. Temperatures outside 50 to 650 °C count as those ends, and without graphite 9 of the 15 precursors didn't decompose below 650 °C. Most of the processes that grew the metal burn the ligands of Ru, Rh or Ir, and none confirms the model's growth from a chloride, or of a silicide or an aluminide. The model also missed our pass mark on published processes for Co, Cu, Ni, Pt, W and four nitrides, with no silicide or aluminide among them. They were listed beforehand, but the model was then changed after runs on closely related cycles, and a few weren't calculated. In rev-vdW-DF2 it grew the metal in 13 of 15 that did (7 if every adsorbate crowds every other, and 4 in RPBE), though two of those were only a Cu precursor's own decomposition. The count stayed at 13 until more of nitrogen's steps were added, which made it 14, but that came after these results had been seen, so the gain is no test. It grew the metal in just 2 of 12 more that had been set aside as poorer tests. It grew a conducting nitride in 2 of 10 that did, and only from 450 °C. Of 28 that gave an oxide, another nitride or nothing, it wrongly grew the conductor in 11 (4 with that crowding), and nothing in 14. With O₂ or O₃ as the only co-reactant, all 12 processes of Co, Cu, Ni and W really gave oxides, but it gave the metal in 7. It was off by a mean 122 K (23% of the absolute temperature; +89 K with its sign) in 11 lowest reported temperatures of growth, most of all on the nitrides, against 79 K for guessing their median. In 11 temperatures of decomposition, many only bounds and none on Cu or Ni, it was off by 264 K (51%; +264 K), or 135 K (26%; +84 K) with graphite, against 66 K. Those figures count as 650 °C the 2 that didn't grow below that, and the 7 that didn't decompose (1 with graphite)."], "members": [{"member": "Si2Cl6 and then H2", "note": "Any metal from the precursor by itself grows at this compound face's rates, though it would soon cover the face, so such growth may be false. As the precursor lands, a ligand already lets go of much of its hold on the metal, so its binding includes that, and its first barriers aren't those of the whole molecule. Whether a search finds such a form is partly chance, and can make similar precursors' binding differ by over 2 eV. The precursor's carbon has no sink in the model's main runs, so any that stays shuts the face, and limits the growth by assumption. A lack of deposition by the precursor alone, or a window's upper end, is therefore no sign that it's stable. In the other limit, if its carbon can also become graphite with no barrier, which may be too easy, the precursor alone first goes on depositing at 150 °C in rev-vdW-DF2. Only bare C atoms and chains become graphite, so any other fragments can jam the face, and delay that by over 100 K.", "rev-vdW-DF2": 0.0, "r²SCAN+rVV10": 0.0, "optB88-vdW": 0.0, "RPBE": 0.0}, {"member": "Si2H6", "note": "Any metal from the precursor by itself grows at this compound face's rates, though it would soon cover the face, so such growth may be false. As the precursor lands, a ligand already lets go of much of its hold on the metal, so its binding includes that, and its first barriers aren't those of the whole molecule. Whether a search finds such a form is partly chance, and can make similar precursors' binding differ by over 2 eV. The precursor's carbon has no sink in the model's main runs, so any that stays shuts the face, and limits the growth by assumption. A lack of deposition by the precursor alone, or a window's upper end, is therefore no sign that it's stable. In the other limit, if its carbon can also become graphite with no barrier, which may be too easy, the precursor alone first goes on depositing at 150 °C in rev-vdW-DF2. Only bare C atoms and chains become graphite, so any other fragments can jam the face, and delay that by over 100 K. In rev-vdW-DF2 at 350 to 400 °C a dose converts or removes nearly all of the main solid in the one layer within reach, so with a deeper reach it might go on. Near or below the simulated amounts of N*, DFT's layers rebuild the face or react, so their saturation is unsure, and a real face may go on reacting.", "rev-vdW-DF2": 0.0, "r²SCAN+rVV10": 0.0, "optB88-vdW": 0.0, "RPBE": 0.0}, {"member": "Si3H8", "note": "Any metal from the precursor by itself grows at this compound face's rates, though it would soon cover the face, so such growth may be false. As the precursor lands, a ligand already lets go of much of its hold on the metal, so its binding includes that, and its first barriers aren't those of the whole molecule. Whether a search finds such a form is partly chance, and can make similar precursors' binding differ by over 2 eV. The precursor's carbon has no sink in the model's main runs, so any that stays shuts the face, and limits the growth by assumption. A lack of deposition by the precursor alone, or a window's upper end, is therefore no sign that it's stable. In the other limit, if its carbon can also become graphite with no barrier, which may be too easy, the precursor alone first goes on depositing at 150 °C in rev-vdW-DF2. Only bare C atoms and chains become graphite, so any other fragments can jam the face, and delay that by over 100 K. At 125 to 150 °C in rev-vdW-DF2; 175 to 200 °C in r²SCAN+rVV10 the cycles don't settle, but swing, and their mean is given. Such swings need the model's uniform layer, and may not be real. In rev-vdW-DF2 at 350 to 400 °C a dose converts or removes nearly all of the main solid in the one layer within reach, so with a deeper reach it might go on. Near or below the simulated amounts of N*, DFT's layers rebuild the face or react, so their saturation is unsure, and a real face may go on reacting.", "rev-vdW-DF2": 0.0, "r²SCAN+rVV10": 0.0, "optB88-vdW": 0.0, "RPBE": 0.0}, {"member": "SiCl4 and then H2", "note": "Any metal from the precursor by itself grows at this compound face's rates, though it would soon cover the face, so such growth may be false. As the precursor lands, a ligand already lets go of much of its hold on the metal, so its binding includes that, and its first barriers aren't those of the whole molecule. Whether a search finds such a form is partly chance, and can make similar precursors' binding differ by over 2 eV. The precursor's carbon has no sink in the model's main runs, so any that stays shuts the face, and limits the growth by assumption. A lack of deposition by the precursor alone, or a window's upper end, is therefore no sign that it's stable. In the other limit, if its carbon can also become graphite with no barrier, which may be too easy, the precursor alone first goes on depositing at 150 °C in rev-vdW-DF2. Only bare C atoms and chains become graphite, so any other fragments can jam the face, and delay that by over 100 K.", "rev-vdW-DF2": 0.0, "r²SCAN+rVV10": 0.0, "optB88-vdW": 0.0, "RPBE": 0.0}, {"member": "SiH2Cl2", "note": "Any metal from the precursor by itself grows at this compound face's rates, though it would soon cover the face, so such growth may be false. As the precursor lands, a ligand already lets go of much of its hold on the metal, so its binding includes that, and its first barriers aren't those of the whole molecule. Whether a search finds such a form is partly chance, and can make similar precursors' binding differ by over 2 eV. The precursor's carbon has no sink in the model's main runs, so any that stays shuts the face, and limits the growth by assumption. A lack of deposition by the precursor alone, or a window's upper end, is therefore no sign that it's stable. In the other limit, if its carbon can also become graphite with no barrier, which may be too easy, the precursor alone first goes on depositing at 150 °C in rev-vdW-DF2. Only bare C atoms and chains become graphite, so any other fragments can jam the face, and delay that by over 100 K. Growth counts as self-limited at 425 °C in r²SCAN+rVV10, though it's unlimited at a lower temperature. Only thresholds tell the two apart, so it may still rise in step with the dose. ", "rev-vdW-DF2": 0.0, "r²SCAN+rVV10": 0.0, "optB88-vdW": 0.0, "RPBE": 0.0}, {"member": "SiH2I2", "note": "Any metal from the precursor by itself grows at this compound face's rates, though it would soon cover the face, so such growth may be false. As the precursor lands, a ligand already lets go of much of its hold on the metal, so its binding includes that, and its first barriers aren't those of the whole molecule. Whether a search finds such a form is partly chance, and can make similar precursors' binding differ by over 2 eV. The precursor's carbon has no sink in the model's main runs, so any that stays shuts the face, and limits the growth by assumption. A lack of deposition by the precursor alone, or a window's upper end, is therefore no sign that it's stable. In the other limit, if its carbon can also become graphite with no barrier, which may be too easy, the precursor alone first goes on depositing at 150 °C in rev-vdW-DF2. Only bare C atoms and chains become graphite, so any other fragments can jam the face, and delay that by over 100 K. NiI2 leaves as fast as its vapour pressure in the model allows at 275 to 375 °C in r²SCAN+rVV10. That rate is an upper bound, and the pressure can be several powers of ten off, so any etching, onset or end of growth there is unsure. At 150 °C in r²SCAN+rVV10, where no growth is given, Ni starts to deposit within 200 more cycles, though perhaps not as the pure film. A functional was run so long at one temperature at most, so growth may start late at others too.", "rev-vdW-DF2": 0.0, "r²SCAN+rVV10": 0.0, "optB88-vdW": 0.0, "RPBE": 0.0}, {"member": "SiH3CH3", "note": "Any metal from the precursor by itself grows at this compound face's rates, though it would soon cover the face, so such growth may be false. As the precursor lands, a ligand already lets go of much of its hold on the metal, so its binding includes that, and its first barriers aren't those of the whole molecule. Whether a search finds such a form is partly chance, and can make similar precursors' binding differ by over 2 eV. The precursor's carbon has no sink in the model's main runs, so any that stays shuts the face, and limits the growth by assumption. A lack of deposition by the precursor alone, or a window's upper end, is therefore no sign that it's stable. In the other limit, if its carbon can also become graphite with no barrier, which may be too easy, the precursor alone first goes on depositing at 150 °C in rev-vdW-DF2. Only bare C atoms and chains become graphite, so any other fragments can jam the face, and delay that by over 100 K. ", "rev-vdW-DF2": 0.0, "r²SCAN+rVV10": 0.0, "optB88-vdW": 0.0, "RPBE": 0.0}, {"member": "SiH3Cl", "note": "Any metal from the precursor by itself grows at this compound face's rates, though it would soon cover the face, so such growth may be false. As the precursor lands, a ligand already lets go of much of its hold on the metal, so its binding includes that, and its first barriers aren't those of the whole molecule. Whether a search finds such a form is partly chance, and can make similar precursors' binding differ by over 2 eV. The precursor's carbon has no sink in the model's main runs, so any that stays shuts the face, and limits the growth by assumption. A lack of deposition by the precursor alone, or a window's upper end, is therefore no sign that it's stable. In the other limit, if its carbon can also become graphite with no barrier, which may be too easy, the precursor alone first goes on depositing at 150 °C in rev-vdW-DF2. Only bare C atoms and chains become graphite, so any other fragments can jam the face, and delay that by over 100 K. Growth counts as self-limited at 425 °C in r²SCAN+rVV10, though it's unlimited at a lower temperature. Only thresholds tell the two apart, so it may still rise in step with the dose. ", "rev-vdW-DF2": 0.0, "r²SCAN+rVV10": 0.0, "optB88-vdW": 0.0, "RPBE": 0.0}, {"member": "SiH3N(CH3)2", "note": "Any metal from the precursor by itself grows at this compound face's rates, though it would soon cover the face, so such growth may be false. As the precursor lands, a ligand already lets go of much of its hold on the metal, so its binding includes that, and its first barriers aren't those of the whole molecule. Whether a search finds such a form is partly chance, and can make similar precursors' binding differ by over 2 eV. The precursor's carbon has no sink in the model's main runs, so any that stays shuts the face, and limits the growth by assumption. A lack of deposition by the precursor alone, or a window's upper end, is therefore no sign that it's stable. In the other limit, if its carbon can also become graphite with no barrier, which may be too easy, the precursor alone first goes on depositing at 150 °C in rev-vdW-DF2. Only bare C atoms and chains become graphite, so any other fragments can jam the face, and delay that by over 100 K. Growth counts as self-limited at 175 to 275 °C in optB88-vdW, though it's unlimited at a lower temperature. Only thresholds tell the two apart, so it may still rise in step with the dose. At 125 °C in rev-vdW-DF2, where no growth is given, Ni starts to deposit within 200 more cycles, though perhaps not as the pure film. A functional was run so long at one temperature at most, so growth may start late at others too. At 225 °C in rev-vdW-DF2; 200 and 300 °C in r²SCAN+rVV10; 150 °C in RPBE the cycles don't settle, but swing, and their mean is given. Such swings need the model's uniform layer, and may not be real. In rev-vdW-DF2 at 400 °C a dose converts or removes nearly all of the main solid in the one layer within reach, so with a deeper reach it might go on. Near or below the simulated amounts of N*, DFT's layers rebuild the face or react, so their saturation is unsure, and a real face may go on reacting.", "rev-vdW-DF2": 0.0, "r²SCAN+rVV10": 0.0, "optB88-vdW": 0.0, "RPBE": 0.0}, {"member": "SiH4", "note": "Any metal from the precursor by itself grows at this compound face's rates, though it would soon cover the face, so such growth may be false. As the precursor lands, a ligand already lets go of much of its hold on the metal, so its binding includes that, and its first barriers aren't those of the whole molecule. Whether a search finds such a form is partly chance, and can make similar precursors' binding differ by over 2 eV. The precursor's carbon has no sink in the model's main runs, so any that stays shuts the face, and limits the growth by assumption. A lack of deposition by the precursor alone, or a window's upper end, is therefore no sign that it's stable. In the other limit, if its carbon can also become graphite with no barrier, which may be too easy, the precursor alone first goes on depositing at 150 °C in rev-vdW-DF2. Only bare C atoms and chains become graphite, so any other fragments can jam the face, and delay that by over 100 K. At 150 °C in rev-vdW-DF2; 200 °C in r²SCAN+rVV10; 175 °C in optB88-vdW the cycles don't settle, but swing, and their mean is given. Such swings need the model's uniform layer, and may not be real. In rev-vdW-DF2 at 350 to 400 °C a dose converts or removes nearly all of the main solid in the one layer within reach, so with a deeper reach it might go on. Near or below the simulated amounts of N*, DFT's layers rebuild the face or react, so their saturation is unsure, and a real face may go on reacting.", "rev-vdW-DF2": 0.0, "r²SCAN+rVV10": 0.0, "optB88-vdW": 0.0, "RPBE": 0.0}, {"member": "SiH4 and then H2", "note": "Any metal from the precursor by itself grows at this compound face's rates, though it would soon cover the face, so such growth may be false. As the precursor lands, a ligand already lets go of much of its hold on the metal, so its binding includes that, and its first barriers aren't those of the whole molecule. Whether a search finds such a form is partly chance, and can make similar precursors' binding differ by over 2 eV. The precursor's carbon has no sink in the model's main runs, so any that stays shuts the face, and limits the growth by assumption. A lack of deposition by the precursor alone, or a window's upper end, is therefore no sign that it's stable. In the other limit, if its carbon can also become graphite with no barrier, which may be too easy, the precursor alone first goes on depositing at 150 °C in rev-vdW-DF2. Only bare C atoms and chains become graphite, so any other fragments can jam the face, and delay that by over 100 K. At 175 to 200 °C in r²SCAN+rVV10; 175 °C in optB88-vdW the cycles don't settle, but swing, and their mean is given. Such swings need the model's uniform layer, and may not be real. In rev-vdW-DF2 at 325 to 400 °C a dose converts or removes nearly all of the main solid in the one layer within reach, so with a deeper reach it might go on.", "rev-vdW-DF2": 0.0, "r²SCAN+rVV10": 0.0, "optB88-vdW": 0.0, "RPBE": 0.0}, {"member": "SiHCl3 and then H2", "note": "Any metal from the precursor by itself grows at this compound face's rates, though it would soon cover the face, so such growth may be false. As the precursor lands, a ligand already lets go of much of its hold on the metal, so its binding includes that, and its first barriers aren't those of the whole molecule. Whether a search finds such a form is partly chance, and can make similar precursors' binding differ by over 2 eV. The precursor's carbon has no sink in the model's main runs, so any that stays shuts the face, and limits the growth by assumption. A lack of deposition by the precursor alone, or a window's upper end, is therefore no sign that it's stable. In the other limit, if its carbon can also become graphite with no barrier, which may be too easy, the precursor alone first goes on depositing at 150 °C in rev-vdW-DF2. Only bare C atoms and chains become graphite, so any other fragments can jam the face, and delay that by over 100 K.", "rev-vdW-DF2": 0.0, "r²SCAN+rVV10": 0.0, "optB88-vdW": 0.0, "RPBE": 0.0}], "agreement": {"margin": 25.0, "all methods but RPBE": {"on_each_member's_sign": {"agree": 0, "disagree": 0, "too_close_to_tell": 12}, "on_each_pair's_order": {"agree": 0, "disagree": 0, "too_close_to_tell": 66}}, "all methods": {"on_each_member's_sign": {"agree": 0, "disagree": 0, "too_close_to_tell": 12}, "on_each_pair's_order": {"agree": 0, "disagree": 0, "too_close_to_tell": 66}}, "r²SCAN+rVV10 against rev-vdW-DF2": {"on_each_member's_sign": {"agree": 0, "disagree": 0, "too_close_to_tell": 12}, "on_each_pair's_order": {"agree": 0, "disagree": 0, "too_close_to_tell": 66}, "mean_difference": 0.0, "mean_absolute_difference_as_percent_of_the_mean_size": null, "mean_absolute_difference_in_changes_between_members_as_percent_of_their_mean_size": null}, "optB88-vdW against rev-vdW-DF2": {"on_each_member's_sign": {"agree": 0, "disagree": 0, "too_close_to_tell": 12}, "on_each_pair's_order": {"agree": 0, "disagree": 0, "too_close_to_tell": 66}, "mean_difference": 0.0, "mean_absolute_difference_as_percent_of_the_mean_size": null, "mean_absolute_difference_in_changes_between_members_as_percent_of_their_mean_size": null}, "RPBE against rev-vdW-DF2": {"on_each_member's_sign": {"agree": 0, "disagree": 0, "too_close_to_tell": 12}, "on_each_pair's_order": {"agree": 0, "disagree": 0, "too_close_to_tell": 66}, "mean_difference": 0.0, "mean_absolute_difference_as_percent_of_the_mean_size": null, "mean_absolute_difference_in_changes_between_members_as_percent_of_their_mean_size": null}}}]}